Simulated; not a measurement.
{"material": "P4/nmm HfSiS(001) on P-42₁m BaS₃(001)", "family": "metals on semiconductors and insulators", "design": {"substrate": "BaS3", "film": "HfSiS", "fit": 1}, "method": "One abrupt interface between two stoichiometric slabs in vacuum, at 0 K, with the film strained to the substrate. Indices are on the axes of each space group's standard setting. Each crystal was relaxed beforehand in r²SCAN+rVV10 in VASP. The learned potential PET-MAD ranked its faces and endings, and with D3 chose the arrangement, and but for magnetic metals and some other magnets set the film's thinning and inner displacements and each slab's far face, which DFT holds as they are. r²SCAN+rVV10 in our DFT code (PAW, 480 eV, dipole correction) relaxed up to 6 Å on each side of the interface, and the same atoms of each slab alone, for up to three pairs of endings. The values are those of the pair with the highest work of separation less the cost of its two cuts, which is the potential's less what the bare slabs gain in DFT. Band edges are those of the unstrained bulk crystals in HSE06, plus any spin–orbit shift from r²SCAN in VASP, lined up by the atoms' potentials in each slab's middle, and followed to the interface along any field there.", "check_against_measurements": {"summary": "The barriers were compared with published measurements on 249 pairs, whatever face was measured and with a pair's two barriers related by its measured gap, and were 0.45 eV off for electrons and 0.53 for holes (root mean square), with the largest misses on wide gaps. Their differences between two substrates under one metal beat predicting none, though for electrons only narrowly without the gaps of over 5 eV, but those between two metals on one substrate didn't: they were 0.44 eV off against 0.38, though 70% of those measured at 0.2 eV or more had the right sign. The works were compared with those of 62 pairs, mostly from liquid drops on ceramics or glass and then raised by 28% (the median by which the solid metals' calculated surface energies exceed their liquids' measured surface tensions), and were 0.76 J/m² too high on average, most of all on nitrides, SiC and diamond, and their differences were worse than predicting none (1.04 against 0.54 J/m²). The dipole is unchecked. Where two metals' barriers were calculated to differ by 0.65 eV or more, the measured difference was typically a third of that, so a ranking of metals is the calculation's, and may not hold in real contacts. The 25 electron barriers that were calculated at 0.6 eV or less, with 1.5 eV or more for holes, were 0.5 eV too low on average. About a fifth of the library was added after this comparison: most of its magnets, ordered alloys and semimetals, every crystal of over 24 atoms, and those with Pr, Nd or a noble gas. Eleven electron barriers with those metals, seven of them Cr's, were then 0.77 eV off, or 0.43 without Cr on BN, which was 2.2 eV too low. Three more were stopped unfinished.", "properties": {"electron barrier": {"bar": "missed, with an error in a change of substrate of 0.63 eV, against a bar of 0.40 and 1.31 for predicting no change", "least_change_taken_as_resolved": "0.65 eV"}, "hole barrier": {"bar": "missed, with an error in a change of substrate of 0.80 eV, against a bar of 0.40 and 1.71 for predicting no change", "least_change_taken_as_resolved": "0.8 eV"}}, "failed": {"a barrier's change between two metals on one substrate": "an error of 0.44 eV, against a bar of 0.40 and 0.38 for predicting no change", "work of separation": "an error in a change of 1.04 J/m², against a bar of 0.45 and 0.54 for predicting no change"}}, "known_limit": "Against measurements of liquid metals on crystals with a gap, this method's works of separation did worse than predicting no change. They are those of ideal, clean faces, and can be many times the measured ones, above all on diamond, SiC and nitrides.", "warnings": ["Nothing tests how far the two crystals would react in time, or whether this interface could be grown. Other faces, endings or oxygen contents can give very different values."], "caution": "Some of these results are doubtful; see the notes after them.", "substrate": {"formula": "BaS3", "space_group": "P-42_1m", "lattice_lengths_A": [6.869, 6.869, 4.164], "face": "(001)", "cells_in_the_ending": 1, "outer_planes_before_relaxing": "S₂, S at 1.1 Å, Ba₂ at 2.0 Å, S at 2.9 Å (the cut goes through a plane of S₄, and leaves it partly filled, with S₂)", "on_the_relaxed_bare_face": "each element's outermost atom lies at a depth of 0.0 Å for S and 1.8 Å for Ba", "hse06_gap_eV": 2.45, "r2scan_rvv10_gap_without_spin_orbit_coupling_eV": 1.77, "spin_orbit_coupling_included": true, "bare_ionisation_energy_eV": 6.47, "bare_electron_affinity_eV": 4.02}, "film": {"formula": "HfSiS", "space_group": "P4/nmm", "lattice_lengths_A": [3.515, 3.515, 7.999], "face": "(001)", "cells_in_the_ending": 1, "outer_planes_before_relaxing": "S, Hf at 0.9 Å", "on_the_relaxed_bare_face": "each element's outermost atom lies at a depth of 0.0 Å for S, 1.0 Å for Hf and 3.2 Å for Si", "note": "The lattice lengths are the unstrained crystal's, and the bare levels the strained film's.", "bare_work_function_eV": 4.65}, "fit": "4 cells of HfSiS(001) on 1 of BaS₃(001), with [010] along [100], in 47.2 Å² and 88 atoms; the film is strained by −2.3% and −2.3% in the plane and +2.5% along its normal", "values": {"electron_barrier_eV": 0.56, "hole_barrier_eV": 1.89, "work_of_separation_J_per_m2": 0.23, "shortest_distance_across_A": 3.3, "interface_dipole_eV": 0.07}, "standard_errors": {}, "definitions": {"electron_barrier_eV": "The substrate's conduction edge less the Fermi level.", "hole_barrier_eV": "The Fermi level less the substrate's valence edge.", "work_of_separation_J_per_m2": "The energy to part the interface into two relaxed slabs, with the film still strained.", "shortest_distance_across_A": "The shortest distance between an atom of the substrate and one of the film.", "interface_dipole_eV": "How far joining raises the film's levels against the substrate's, from where a common vacuum level puts them."}, "search": ["the learned potential PET-MAD, with D3's dispersion, relaxed 32 placings, and has a work of separation of 0.23 J/m² for this one", "BaS₃ ends, before relaxing and in one cell of its face, in S₂, S at 1.1 Å, Ba₂ at 2.0 Å, S at 2.9 Å (the cut goes through a plane of S₄, and leaves it partly filled, with S₂)", "HfSiS ends, before relaxing and in one cell of its face, in S, Hf at 0.9 Å"], "other_endings": [], "bonding": "shortest distance across 3.30 Å (S–S, the film's atom first); contacts within 1.17 times their covalent radii and 0.7 Å of both atoms' shortest: none", "structure": {"cell_A": [[6.869, 0.0, 0.0], [0.0, 6.869, 0.0], [0.0, 0.0, 51.2]], "symbols": "S S S Ba Ba S S S S S S Ba Ba S S S S S S Ba Ba S S S S S S Ba Ba S S S S S S Ba Ba S S S S Hf Si Si Hf S S Hf Si Si Hf S S Hf Si Si Hf S S Hf Si Si Hf S S Hf Si Si Hf S S Hf Si Si Hf S S Hf Si Si Hf S S Hf Si Si Hf S", "substrate_atoms": 40, "positions_from_the_learned_potential_A": [[1.2, 4.65, 6.82], [5.65, 2.23, 6.8], [6.86, 3.44, 7.98], [6.86, 0.01, 8.67], [3.43, 3.44, 8.67], [3.44, 0.0, 9.54], [2.2, 1.24, 10.64], [4.67, 5.63, 10.64], [1.24, 4.68, 10.9], [5.62, 2.19, 10.9], [6.87, 3.43, 12.02], [0.0, 0.0, 12.88], [3.43, 3.43, 12.88], [3.43, 0.0, 13.74], [2.2, 1.23, 14.87], [4.67, 5.64, 14.87], [1.23, 4.67, 15.06], [5.64, 2.2, 15.06], [0.0, 3.43, 16.18], [0.0, 0.0, 17.04], [3.43, 3.43, 17.04], [3.43, 0.0, 17.91], [2.2, 1.23, 19.03], [4.67, 5.64, 19.03], [1.23, 4.67, 19.22], [5.64, 2.2, 19.22], [0.0, 3.43, 20.34], [0.0, 0.0, 21.21], [3.43, 3.43, 21.21], [3.43, 0.0, 22.07], [2.19, 1.24, 23.2], [4.68, 5.62, 23.18], [1.23, 4.67, 23.47], [5.62, 2.19, 23.45], [6.86, 3.43, 24.56], [6.84, 0.0, 25.4], [3.44, 3.46, 25.39], [3.46, 6.85, 26.11], [2.2, 1.24, 27.17], [4.69, 5.61, 27.28], [1.56, 5.31, 44.4], [3.28, 0.16, 43.39], [1.56, 0.16, 41.26], [3.27, 5.32, 41.26], [1.56, 5.32, 39.12], [3.27, 0.16, 38.19], [1.55, 5.32, 36.18], [3.27, 0.16, 35.25], [1.55, 0.16, 33.11], [3.27, 5.32, 33.11], [1.55, 5.32, 30.98], [3.27, 0.16, 30.04], [4.99, 5.31, 44.4], [6.71, 0.16, 43.39], [4.99, 0.16, 41.26], [6.71, 5.32, 41.26], [4.99, 5.32, 39.12], [6.71, 0.16, 38.19], [4.99, 5.32, 36.18], [6.71, 0.16, 35.25], [4.99, 0.16, 33.11], [6.7, 5.32, 33.1], [4.99, 5.32, 30.96], [6.71, 0.17, 29.96], [1.56, 1.88, 44.4], [3.28, 3.6, 43.39], [1.56, 3.6, 41.26], [3.27, 1.88, 41.26], [1.56, 1.88, 39.12], [3.27, 3.6, 38.19], [1.55, 1.88, 36.18], [3.27, 3.6, 35.25], [1.55, 3.6, 33.11], [3.27, 1.88, 33.11], [1.55, 1.88, 30.98], [3.26, 3.59, 29.96], [4.99, 1.88, 44.4], [6.71, 3.6, 43.39], [4.99, 3.6, 41.26], [6.71, 1.88, 41.26], [4.99, 1.88, 39.12], [6.71, 3.6, 38.19], [4.99, 1.88, 36.18], [6.71, 3.6, 35.25], [4.99, 3.6, 33.1], [6.7, 1.88, 33.11], [4.99, 1.88, 30.98], [6.71, 3.6, 29.94]], "relaxed_positions_A": [[1.2, 4.65, 6.82], [5.65, 2.23, 6.8], [6.86, 3.44, 7.98], [6.86, 0.01, 8.67], [3.43, 3.44, 8.67], [3.44, 0.0, 9.54], [2.2, 1.24, 10.64], [4.67, 5.63, 10.64], [1.24, 4.68, 10.9], [5.62, 2.19, 10.9], [6.87, 3.43, 12.02], [0.0, 0.0, 12.88], [3.43, 3.43, 12.88], [3.43, 0.0, 13.74], [2.2, 1.23, 14.87], [4.67, 5.64, 14.87], [1.23, 4.67, 15.06], [5.64, 2.2, 15.06], [0.0, 3.43, 16.18], [0.0, 0.0, 17.04], [3.43, 3.43, 17.04], [3.43, 0.0, 17.91], [2.2, 1.23, 19.03], [4.67, 5.64, 19.03], [1.23, 4.67, 19.22], [5.64, 2.2, 19.22], [0.0, 3.43, 20.34], [0.0, 0.0, 21.21], [3.43, 3.43, 21.21], [3.43, 0.01, 22.03], [2.19, 1.24, 23.16], [4.67, 5.63, 23.15], [1.23, 4.68, 23.44], [5.62, 2.2, 23.44], [6.86, 3.44, 24.54], [6.84, 0.0, 25.4], [3.44, 3.46, 25.4], [3.43, 6.88, 26.05], [2.17, 1.26, 27.14], [4.65, 5.65, 27.22], [1.57, 5.3, 44.46], [3.29, 0.15, 43.45], [1.56, 0.15, 41.32], [3.28, 5.31, 41.32], [1.57, 5.31, 39.18], [3.28, 0.15, 38.25], [1.56, 5.31, 36.24], [3.28, 0.15, 35.31], [1.56, 0.15, 33.14], [3.28, 5.3, 33.14], [1.57, 5.31, 30.99], [3.29, 0.15, 30.04], [5.0, 5.3, 44.46], [6.72, 0.15, 43.45], [5.0, 0.15, 41.32], [6.72, 5.31, 41.32], [5.0, 5.31, 39.18], [6.72, 0.15, 38.25], [5.0, 5.31, 36.24], [6.72, 0.15, 35.31], [5.0, 0.15, 33.14], [6.72, 5.3, 33.14], [5.0, 5.3, 30.98], [6.72, 0.16, 29.97], [1.57, 1.87, 44.46], [3.29, 3.59, 43.45], [1.56, 3.59, 41.32], [3.28, 1.87, 41.32], [1.57, 1.87, 39.18], [3.28, 3.59, 38.25], [1.56, 1.87, 36.24], [3.28, 3.59, 35.31], [1.56, 3.59, 33.14], [3.28, 1.87, 33.14], [1.57, 1.87, 30.99], [3.28, 3.58, 29.97], [5.0, 1.87, 44.46], [6.72, 3.59, 43.45], [5.0, 3.59, 41.32], [6.72, 1.87, 41.32], [5.0, 1.87, 39.18], [6.72, 3.59, 38.25], [5.0, 1.87, 36.24], [6.72, 3.59, 35.31], [5.0, 3.59, 33.14], [6.72, 1.87, 33.14], [5.0, 1.87, 30.99], [6.72, 3.59, 29.92]], "largest_force_eV_per_A": 0.018}, "notes_on_the_results": {"warnings": ["BaS₃'s bare levels, and so the dipole, are those of its partly filled plane, and may be far from a real surface's. So may the line-up, where the crystals hardly bond.", "HfSiS has few states at its Fermi level, which its faces, strain or doping can therefore move, and it's calculated without spin–orbit coupling."]}, "run_times": ["structure search with the learned potential PET-MAD and D3 (88 atoms): 165 s on 16 vCPUs (AMD EPYC).", "r²SCAN+rVV10 potentials and edges of a bulk crystal in our DFT code (8 atoms): 10 s on 16 vCPUs (Intel Xeon).", "HSE06 band edges of a bulk crystal in our DFT code (8 atoms): 15 s on 16 vCPUs (Intel Xeon).", "r²SCAN+rVV10 relaxation of a slab in our DFT code, 3 runs (40 to 88 atoms): 37 to 132 s each on 16 vCPUs (Intel Xeon).", "r²SCAN+rVV10 single point of a slab in our DFT code (88 atoms): 435 s on 60 vCPUs (Intel Xeon).", "r²SCAN+rVV10 single point of a slab in our DFT code, 2 runs (40 to 48 atoms): 134 to 209 s each on 16 vCPUs (Intel Xeon)."]}